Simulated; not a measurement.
{"material": "amorphous Si₅₇Ta₄₃ oxynitride with 35% N", "family": "silicate, aluminate and oxynitride glasses", "design": {"Al": 0, "Mg": 0, "Sr": 0, "La": 0, "Y": 0, "Sc": 0, "Ta": 43, "Ti": 0, "nitrogen": 35}, "nominal_atomic_percent": {"Si": 19.76, "Ta": 14.9, "O": 42.47, "N": 22.87}, "method": "One small cell of this glass, which a learned potential quenched from the melt. r²SCAN in the DFT code relaxed the atoms without spin, in a cell whose volume the potential had set, and HSE06 was run on the result. A gap lies between a cell's highest filled and lowest empty levels at Γ, so tail and defect states count. The formation energy is from the elements' crystals and O₂ and N₂ molecules, with no correction. The quench is many orders of magnitude faster than any real melt's, and the glass has no hydrogen or pores, so a deposited film may be denser or lighter. This composition may crystallise, unmix or lose nitrogen when it is really melted.", "check_against_measurements": "None of these values has been checked against measurements.", "atoms_in_the_cell": {"N": 18, "O": 33, "Si": 15, "Ta": 12}, "shows_crystalline_order": false, "formation_energy_ev_per_atom": -2.138, "r2scan_gap_ev": 2.802, "hse06_gap_ev": 3.697, "relaxation": {"converged": true, "steps": 12, "energy_change_ev": -0.429, "largest_force_left_ev_per_angstrom": 0.054}, "structure_from_the_learned_potential": {"cubic_cell_side_angstrom": 10.387, "positions_angstrom": {"N": [[4.139, 8.006, 3.544], [0.535, 8.516, 6.729], [3.741, 5.13, 1.645], [4.201, 1.138, 9.308], [4.34, 3.574, 8.631], [0.927, 9.643, 3.903], [3.363, 2.508, 1.245], [6.0, 0.946, 6.419], [2.164, 3.821, 9.99], [7.863, 3.442, 2.153], [10.045, 5.99, 3.266], [5.841, 1.657, 1.345], [8.755, 10.299, 6.698], [5.834, 5.839, 7.901], [6.234, 4.31, 0.026], [0.785, 0.945, 6.253], [10.042, 0.348, 1.273], [5.929, 6.194, 2.203]], "O": [[8.297, 7.719, 7.068], [0.644, 6.124, 8.426], [9.513, 9.232, 9.017], [10.016, 1.454, 8.688], [8.04, 7.973, 2.863], [7.224, 10.098, 9.914], [2.238, 9.67, 1.799], [7.98, 2.12, 10.206], [0.061, 8.19, 1.765], [9.648, 3.545, 3.8], [4.695, 6.526, 10.059], [4.657, 8.994, 9.385], [6.609, 8.903, 4.719], [8.835, 6.145, 1.126], [4.12, 0.788, 3.332], [1.148, 3.315, 7.408], [8.983, 2.643, 6.629], [5.59, 8.141, 6.999], [5.641, 9.193, 1.624], [2.824, 7.143, 7.549], [2.821, 5.456, 4.131], [8.099, 5.176, 6.609], [7.974, 1.27, 4.0], [3.292, 2.034, 6.445], [4.856, 3.378, 3.392], [7.184, 3.46, 4.925], [6.606, 3.294, 7.627], [1.182, 4.2, 2.177], [0.96, 5.927, 5.909], [9.854, 4.06, 10.36], [1.593, 3.202, 4.838], [5.908, 6.176, 4.808], [2.804, 9.637, 5.528]], "Si": [[4.549, 2.067, 2.401], [2.536, 4.006, 1.294], [7.738, 3.63, 6.441], [1.727, 2.356, 6.186], [9.727, 1.266, 7.096], [5.817, 4.358, 8.722], [9.374, 8.87, 7.449], [5.2, 5.522, 0.821], [1.165, 9.757, 5.597], [6.948, 2.869, 0.819], [0.619, 9.667, 2.19], [3.554, 2.658, 9.889], [1.24, 6.981, 7.117], [9.319, 7.208, 2.306], [8.151, 2.874, 3.735]], "Ta": [[6.789, 6.693, 6.47], [9.525, 4.527, 1.872], [3.071, 9.566, 3.571], [9.07, 0.469, 10.084], [0.977, 4.953, 4.295], [4.507, 7.408, 8.371], [4.78, 1.892, 7.545], [4.594, 5.288, 3.492], [0.668, 4.295, 8.942], [6.032, 7.966, 3.028], [7.294, 0.12, 5.384], [5.513, 10.341, 0.107]]}}, "structure_relaxed_by_dft": {"cubic_cell_side_angstrom": 10.387, "positions_angstrom": {"N": [[4.137, 8.049, 3.509], [0.445, 8.439, 6.748], [3.698, 5.078, 1.658], [4.335, 1.13, 9.252], [4.342, 3.573, 8.562], [0.871, 9.645, 3.92], [3.42, 2.488, 1.193], [6.138, 0.956, 6.44], [2.14, 3.699, 9.95], [7.845, 3.425, 2.161], [10.141, 5.96, 3.243], [5.872, 1.62, 1.335], [8.83, 0.064, 6.786], [5.78, 5.962, 7.891], [6.174, 4.311, 0.013], [0.839, 0.944, 6.282], [10.011, 0.425, 1.27], [5.873, 6.179, 2.196]], "O": [[8.144, 7.93, 7.209], [0.526, 5.857, 8.355], [9.641, 9.388, 9.052], [10.152, 1.773, 8.716], [8.044, 7.863, 3.012], [7.278, 10.137, 9.887], [2.177, 9.694, 1.838], [7.944, 2.179, 10.141], [10.34, 8.239, 1.73], [9.657, 3.526, 3.817], [4.509, 6.394, 10.019], [4.695, 8.919, 9.496], [6.683, 8.797, 4.881], [8.813, 6.113, 1.169], [4.105, 0.798, 3.321], [1.387, 3.301, 7.294], [9.067, 2.847, 6.692], [5.337, 8.17, 6.956], [5.83, 9.192, 1.677], [2.687, 7.078, 7.621], [2.78, 5.47, 4.104], [7.994, 5.36, 6.511], [8.011, 1.235, 4.046], [3.428, 1.908, 6.352], [4.849, 3.362, 3.387], [7.229, 3.47, 4.931], [6.615, 3.41, 7.598], [1.173, 4.091, 2.17], [0.915, 5.864, 5.874], [9.878, 4.025, 0.016], [1.695, 3.092, 4.736], [5.824, 6.209, 4.801], [2.743, 9.561, 5.536]], "Si": [[4.578, 2.043, 2.387], [2.503, 3.937, 1.264], [7.754, 3.782, 6.424], [1.876, 2.285, 6.097], [9.82, 1.432, 7.112], [5.769, 4.45, 8.689], [9.359, 8.959, 7.51], [5.141, 5.514, 0.815], [1.114, 9.703, 5.613], [6.935, 2.888, 0.797], [0.559, 9.682, 2.208], [3.619, 2.628, 9.84], [1.131, 6.865, 7.155], [9.317, 7.173, 2.348], [8.164, 2.847, 3.737]], "Ta": [[6.702, 6.89, 6.421], [9.523, 4.499, 1.844], [3.035, 9.583, 3.589], [9.134, 0.598, 10.068], [0.981, 4.878, 4.283], [4.396, 7.413, 8.396], [4.876, 1.893, 7.528], [4.543, 5.268, 3.472], [0.623, 4.003, 8.879], [6.02, 7.933, 3.083], [7.386, 0.08, 5.438], [5.605, 10.286, 0.141]]}}, "run_times": ["a learned potential's quench at 7 K/ps in LAMMPS, 4 melts to a run, 4 runs (398 to 401 atoms): 3,005 to 3,061 s each on 4 vCPUs (Intel Xeon).", "a learned potential's quench of 6 small cells in LAMMPS (78 atoms): 261 s on 4 vCPUs (AMD EPYC).", "r²SCAN relaxation, 6 runs (78 to 81 atoms): 46 to 140 s each on 16 vCPUs (AMD EPYC, Intel Xeon).", "r²SCAN single point, 6 runs (78 to 81 atoms): 5 to 15 s each on 16 vCPUs (AMD EPYC, Intel Xeon).", "HSE06 single point, 6 runs (78 to 81 atoms): 18 to 31 s each on 16 vCPUs (AMD EPYC, Intel Xeon)."]}